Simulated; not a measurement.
{"material": "R-3m YOF(0001) on I-42d SiO₂(101)", "family": "junctions of semiconductors and insulators", "design": {"substrate": "SiO2 I-42d", "film": "YOF", "fit": 1}, "method": "One abrupt interface between two stoichiometric slabs in vacuum, at 0 K, with the film strained to the substrate. Indices are on the axes of each space group's standard setting. Each crystal was relaxed beforehand in r²SCAN+rVV10 in VASP. The learned potential PET-MAD ranked its faces and endings, and with D3 chose the arrangement, and but for magnetic metals and some other magnets set the film's thinning and inner displacements and each slab's far face, which DFT holds as they are. r²SCAN+rVV10 in our DFT code (PAW, 480 eV, dipole correction) relaxed up to 6 Å on each side of the interface, and the same atoms of each slab alone, for up to three pairs of endings. The values are those of the pair with the highest work of separation less the cost of its two cuts, which is the potential's less what the bare slabs gain in DFT. That pair's bare substrate is then looked up in a table, made once beforehand, of the slabs that this library's calculations relaxed for the same cut of that face. The lowest in the same cell and on the same k-mesh is taken, unless one on another mesh, or in a smaller cell that tiles this one, is clearly lower. Any with more paired anions is passed over. The table's slab is run as it stands, in this cell and on this k-mesh, and here it's 1.31 J/m² lower than the search's own. So the work of separation, the substrate's bare levels and the dipole are that slab's. The bare film is the search's own, and may not be its lowest. The film is then joined to that slab again, as it is wherever under 0.5 J/m² of work is left. On that build the new cell ends 0.20 J/m² above the first, so the first is reported, with none of its values from that build. The field that carries the joined cell's band edges to the interface is still fitted with the search's own slab. Band edges are those of the unstrained bulk crystals in HSE06, plus any spin–orbit shift, lined up by the atoms' potentials in each slab's middle, and followed to the interface along any field there. The spin–orbit shifts of YOF are from r²SCAN in VASP.", "check_against_measurements": {"summary": "The valence offsets were compared with published measurements on 103 pairs, whatever face was measured, and the conduction offsets on 40, many of them derived from measured gaps. They were 0.91 and 0.93 eV off (root mean square). Half of the valence offsets were within 0.38 eV, but 19 missed by over 1 eV, and the worst by 3.9 eV. Sorted afterwards, those with a face that is said to be made neutral by a partly filled plane, or with a warning of a field, did no better than predicting no change, and those with a gap of over 6 eV were about 1.2 eV off. The work and the dipole are unchecked. About a fifth of the library was added after this comparison: most of its magnets, ordered alloys and semimetals, every crystal of over 24 atoms, and those with Pr, Nd or a noble gas.", "properties": {"valence offset": {"bar": "missed, with a mean error in a change of 0.92 eV, against a bar of 0.35 and 1.76 for predicting no change", "least_change_taken_as_resolved": "0.95 eV"}, "conduction offset": {"bar": "missed, with a mean error in a change of 0.70 eV, against a bar of 0.35 and 1.42 for predicting no change", "least_change_taken_as_resolved": "0.95 eV"}}}, "known_limit": "Our DFT code often warns that a k-mesh, which is shifted off Γ, lacks the crystal's symmetry. For 107 bulk crystals with that warning, the HSE06 gaps were within 0.1 eV of VASP's. Its effect on the slabs is untested.", "warnings": ["Nothing tests how far the two crystals would react in time, or whether this interface could be grown. Other faces, endings or oxygen contents can give very different values."], "caution": "Some of these results are doubtful; see the notes after them.", "substrate": {"formula": "SiO2", "space_group": "I-42d", "lattice_lengths_A": [4.886, 4.886, 7.298], "face": "(101)", "cells_in_the_ending": 2, "outer_planes_before_relaxing": "O, Si₂O₂ at 1.6 Å, O₂ at 2.0 Å, Si₂O₂ at 2.5 Å", "on_the_relaxed_bare_face": "each element's outermost atom lies at a depth of 0.0 Å for O and 1.1 Å for Si", "hse06_gap_eV": 7.83, "r2scan_rvv10_gap_without_spin_orbit_coupling_eV": 6.53, "spin_orbit_coupling_included": false, "bare_ionisation_energy_eV": 9.99, "bare_electron_affinity_eV": 2.16}, "film": {"formula": "YOF", "space_group": "R-3m", "lattice_lengths_A": [3.786, 3.786, 18.832], "face": "(0001)", "cells_in_the_ending": 1, "outer_planes_before_relaxing": "F, Y at 1.0 Å, O at 1.6 Å", "on_the_relaxed_bare_face": "each element's outermost atom lies at a depth of 0.0 Å for F, 1.1 Å for Y and 1.7 Å for O", "note": "The lattice lengths are the unstrained crystal's, and the bare levels the strained film's.", "hse06_gap_eV": 6.66, "r2scan_rvv10_gap_without_spin_orbit_coupling_eV": 5.47, "spin_orbit_coupling_included": true, "bare_ionisation_energy_eV": 7.58, "bare_electron_affinity_eV": 0.93}, "fit": "7 cells of YOF(0001) on 4 of SiO₂(101), with [5-4-10] along [010], in 85.8 Å² and 246 atoms; the film is strained by +1.2% and −2.5% in the plane and +0.8% along its normal", "values": {"valence_offset_eV": 1.03, "conduction_offset_eV": -0.14, "work_of_separation_J_per_m2": 0.41, "shortest_distance_across_A": 1.63, "interface_dipole_eV": -1.38, "alignment": "between types I and II, as the two conduction edges are nearly level"}, "standard_errors": {}, "definitions": {"valence_offset_eV": "The film's valence edge less the substrate's.", "conduction_offset_eV": "The film's conduction edge less the substrate's.", "work_of_separation_J_per_m2": "The energy to part the interface into two relaxed slabs, with the film still strained.", "shortest_distance_across_A": "The shortest distance between an atom of the substrate and one of the film.", "interface_dipole_eV": "How far joining raises the film's levels against the substrate's, from where a common vacuum level puts them."}, "search": ["the learned potential PET-MAD, with D3's dispersion, relaxed 64 placings of 2 pairs of endings, and has a work of separation of 1.71 J/m² for this one, against its own bare slabs", "SiO₂(101) is made neutral by a partly filled outer plane, and ends, before relaxing and in 2 cells of its face, in O, Si₂O₂ at 1.6 Å, O₂ at 2.0 Å, Si₂O₂ at 2.5 Å", "YOF ends, before relaxing and in one cell of its face, in F, Y at 1.0 Å, O at 1.6 Å"], "other_endings": ["with SiO₂ ending in O, O at 0.4 Å, Si₂O at 0.9 Å, O₂ at 2.5 Å, the search's own cells rank 0.46 J/m² behind in the same DFT, and that pair was taken no further"], "bonding": "shortest distance across 1.63 Å (F–Si, the film's atom first); contacts within 1.17 times their covalent radii and 0.7 Å of both atoms' shortest: F–Si 2.3 per nm² at 1.63–1.65 Å, Y–O 2.3 per nm² at 2.12–2.14 Å", "structure": {"cell_A": [[-9.771, 0.0, 0.0], [-4.886, -8.782, 0.0], [0.0, 0.0, 53.76]], "symbols": "O Si Si O O O O O O Si Si O O Si Si O O O O O O Si Si O O Si Si O O O O O O Si Si O O Si Si O O O O O O Si Si O O Si Si O O O O O O Si Si O O Si Si O O O O O O Si Si O O Si Si O O O O O O Si Si O O Si Si O O O O O O Si Si O O Si Si O O O O O O Si Si O O Si Si O O O O O O Si Si O F Y O O Y F F Y O O Y F F Y O O Y F F Y O O Y F F Y O O Y F F Y O O Y F F Y O O Y F F Y O O Y F F Y O O Y F F Y O O Y F F Y O O Y F F Y O O Y F F Y O O Y F F Y O O Y F F Y O O Y F F Y O O Y F F Y O O Y F F Y O O Y F F Y O O Y F F Y O O Y F F Y O O Y F", "substrate_atoms": 120, "positions_from_the_learned_potential_A": [[-6.8, -6.27, 7.41], [-10.04, -2.19, 9.47], [-7.37, -6.56, 8.8], [-6.22, -3.24, 9.01], [-8.61, -7.64, 8.98], [-8.03, -5.21, 9.59], [-5.52, -0.69, 9.5], [-8.59, -2.63, 9.84], [-6.24, -7.03, 9.95], [-7.44, -3.81, 9.98], [-4.94, -7.94, 9.96], [-6.82, -3.65, 11.46], [-9.27, -8.12, 11.47], [-9.77, -8.15, 13.0], [-7.33, -3.76, 13.0], [-6.11, -0.42, 13.07], [-8.55, -4.81, 13.07], [-7.86, -2.32, 13.51], [-5.41, -6.72, 13.51], [-8.55, -8.62, 13.95], [-6.11, -4.23, 13.95], [-7.33, -0.89, 14.02], [-4.89, -5.28, 14.02], [-6.8, -0.97, 15.54], [-9.24, -5.36, 15.54], [-9.77, -5.44, 17.06], [-7.33, -1.04, 17.06], [-6.11, -6.49, 17.13], [-8.55, -2.1, 17.13], [-7.86, -8.39, 17.57], [-5.41, -4.0, 17.57], [-8.55, -5.9, 18.01], [-6.11, -1.51, 18.01], [-7.33, -6.95, 18.08], [-4.89, -2.56, 18.08], [-6.8, -7.03, 19.6], [-9.24, -2.64, 19.6], [-9.77, -2.72, 21.12], [-7.33, -7.11, 21.12], [-6.11, -3.77, 21.19], [-8.55, -8.16, 21.19], [-7.86, -5.67, 21.63], [-5.41, -1.28, 21.63], [-8.55, -3.17, 22.07], [-6.11, -7.57, 22.07], [-7.33, -4.23, 22.14], [-4.89, -8.62, 22.17], [-6.86, -4.3, 23.68], [-9.22, -8.76, 23.64], [-9.68, -8.71, 25.17], [-7.4, -4.35, 25.21], [-5.87, -1.12, 25.45], [-8.66, -5.32, 25.32], [-7.84, -2.85, 25.68], [-5.16, -7.16, 25.94], [-8.28, -0.27, 26.12], [-6.18, -4.77, 26.16], [-7.24, -1.47, 26.18], [-4.76, -5.59, 26.2], [-9.5, -6.17, 27.73], [-11.68, -6.27, 7.41], [-5.15, -2.19, 9.47], [-12.25, -6.56, 8.8], [-11.11, -3.24, 9.01], [-13.49, -7.64, 8.98], [-3.14, -5.21, 9.59], [-0.63, -0.69, 9.5], [-3.71, -2.63, 9.84], [-11.12, -7.03, 9.95], [-2.56, -3.81, 9.98], [-9.82, -7.94, 9.96], [-11.7, -3.65, 11.46], [-14.15, -8.12, 11.47], [-4.89, -8.15, 13.0], [-2.44, -3.76, 13.0], [-1.22, -0.42, 13.07], [-3.66, -4.81, 13.07], [-2.97, -2.32, 13.51], [-10.3, -6.72, 13.51], [-13.44, -8.62, 13.95], [-10.99, -4.23, 13.95], [-2.44, -0.89, 14.02], [-9.77, -5.28, 14.02], [-1.92, -0.97, 15.54], [-4.36, -5.36, 15.54], [-4.89, -5.44, 17.06], [-2.44, -1.04, 17.06], [-10.99, -6.49, 17.13], [-3.66, -2.1, 17.13], [-12.74, -8.39, 17.57], [-10.3, -4.0, 17.57], [-3.66, -5.9, 18.01], [-1.22, -1.51, 18.01], [-12.21, -6.95, 18.08], [-9.77, -2.56, 18.08], [-11.69, -7.03, 19.6], [-4.36, -2.64, 19.6], [-4.89, -2.72, 21.12], [-12.21, -7.11, 21.12], [-10.99, -3.77, 21.19], [-13.44, -8.16, 21.19], [-12.74, -5.67, 21.63], [-10.3, -1.28, 21.63], [-3.66, -3.19, 22.07], [-11.0, -7.58, 22.07], [-2.44, -4.24, 22.12], [-9.77, -8.63, 22.13], [-11.56, -4.32, 23.59], [-14.25, -8.65, 23.75], [-14.52, -8.6, 25.35], [-2.46, -4.32, 25.05], [-0.99, -0.92, 25.74], [-3.82, -5.19, 24.92], [-2.86, -2.78, 25.37], [-10.33, -7.3, 25.52], [-3.51, -0.3, 26.09], [-11.13, -4.85, 26.1], [-2.42, -1.47, 26.15], [-9.89, -5.89, 26.24], [-3.95, -5.18, 27.49], [-10.19, -6.76, 46.35], [-9.47, -4.65, 45.27], [-8.1, -6.34, 44.69], [-9.45, -4.64, 43.0], [-8.77, -2.56, 42.43], [-10.16, -6.73, 41.36], [-11.54, -5.05, 40.01], [-10.14, -6.72, 38.95], [-9.46, -4.64, 38.38], [-10.14, -6.72, 36.66], [-9.46, -4.64, 36.1], [-8.07, -6.31, 35.04], [-9.41, -4.63, 33.64], [-8.66, -2.53, 32.62], [-10.21, -6.73, 32.01], [-11.48, -4.91, 30.12], [-10.18, -6.8, 29.64], [-9.04, -3.71, 28.33], [-10.89, -2.99, 46.35], [-10.17, -0.88, 45.27], [-8.79, -2.57, 44.69], [-10.15, -0.87, 43.0], [-4.58, -7.58, 42.43], [-10.86, -2.97, 41.36], [-2.46, -1.29, 40.01], [-10.84, -2.96, 38.95], [-10.16, -0.88, 38.38], [-10.84, -2.96, 36.66], [-10.16, -0.88, 36.1], [-8.76, -2.55, 35.04], [-10.12, -0.86, 33.67], [-4.55, -7.5, 32.63], [-10.74, -2.96, 32.0], [-2.37, -1.36, 30.36], [-10.61, -2.87, 29.71], [-10.07, -0.76, 28.75], [-3.91, -5.5, 46.35], [-3.19, -3.39, 45.27], [-11.59, -5.08, 44.69], [-3.17, -3.38, 43.0], [-2.49, -1.3, 42.43], [-3.88, -5.48, 41.36], [-5.25, -3.79, 40.01], [-3.86, -5.47, 38.95], [-3.18, -3.39, 38.38], [-3.86, -5.47, 36.66], [-3.18, -3.38, 36.1], [-11.56, -5.06, 35.04], [-3.11, -3.36, 33.64], [-2.39, -1.31, 32.62], [-3.85, -5.42, 31.98], [-5.21, -3.69, 30.09], [-3.86, -5.55, 29.59], [-2.4, -1.99, 27.71], [-4.61, -1.74, 46.35], [-8.77, -8.41, 45.27], [-2.51, -1.32, 44.69], [-8.75, -8.4, 43.0], [-8.07, -6.32, 42.43], [-4.58, -1.71, 41.36], [-5.95, -0.03, 40.01], [-4.56, -1.7, 38.95], [-8.76, -8.41, 38.38], [-4.55, -1.7, 36.66], [-8.76, -8.4, 36.1], [-2.48, -1.3, 35.04], [-8.74, -8.39, 33.66], [-8.08, -6.29, 32.6], [-4.52, -1.71, 32.04], [-5.95, -0.13, 30.33], [-4.46, -1.63, 29.84], [-8.68, -8.5, 28.83], [-7.4, -4.25, 46.35], [-6.68, -2.14, 45.27], [-5.3, -3.83, 44.69], [-6.66, -2.13, 43.0], [-5.98, -0.05, 42.43], [-7.37, -4.22, 41.36], [-8.74, -2.54, 40.01], [-7.35, -4.21, 38.95], [-6.67, -2.13, 38.38], [-7.35, -4.21, 36.66], [-6.67, -2.13, 36.1], [-5.27, -3.8, 35.04], [-6.6, -2.12, 33.66], [-5.94, -0.0, 32.63], [-7.29, -4.24, 32.0], [-8.53, -2.45, 30.4], [-7.36, -4.32, 29.7], [-6.87, -1.6, 27.79], [-8.1, -0.48, 46.35], [-12.26, -7.16, 45.27], [-6.0, -0.06, 44.69], [-12.24, -7.15, 43.0], [-11.56, -5.07, 42.43], [-8.07, -0.46, 41.36], [-4.56, -7.56, 40.01], [-8.05, -0.45, 38.95], [-12.25, -7.15, 38.38], [-8.04, -0.45, 36.66], [-12.25, -7.15, 36.1], [-5.97, -0.04, 35.04], [-12.23, -7.09, 33.68], [-11.51, -5.01, 32.51], [-8.05, -0.39, 32.1], [-4.57, -7.52, 30.4], [-8.09, -0.35, 29.84], [-12.25, -7.27, 28.75], [-6.7, -8.01, 46.35], [-5.98, -5.9, 45.27], [-4.61, -7.59, 44.69], [-5.96, -5.89, 43.0], [-5.28, -3.81, 42.43], [-6.67, -7.99, 41.36], [-8.05, -6.3, 40.01], [-6.65, -7.98, 38.95], [-5.97, -5.9, 38.38], [-6.65, -7.98, 36.66], [-5.97, -5.89, 36.1], [-4.58, -7.57, 35.04], [-5.94, -5.87, 33.66], [-5.21, -3.79, 32.56], [-6.68, -7.98, 32.03], [-8.11, -6.27, 30.37], [-6.68, -7.97, 29.8], [-6.09, -6.02, 28.79]], "relaxed_positions_A": [[-6.8, -6.27, 7.41], [-10.04, -2.19, 9.47], [-7.37, -6.56, 8.8], [-6.22, -3.24, 9.01], [-8.61, -7.64, 8.98], [-8.03, -5.21, 9.59], [-5.52, -0.69, 9.5], [-8.59, -2.63, 9.84], [-6.24, -7.03, 9.95], [-7.44, -3.81, 9.98], [-4.94, -7.94, 9.96], [-6.82, -3.65, 11.46], [-9.27, -8.12, 11.47], [-9.77, -8.15, 13.0], [-7.33, -3.76, 13.0], [-6.11, -0.42, 13.07], [-8.55, -4.81, 13.07], [-7.86, -2.32, 13.51], [-5.41, -6.72, 13.51], [-8.55, -8.62, 13.95], [-6.11, -4.23, 13.95], [-7.33, -0.89, 14.02], [-4.89, -5.28, 14.02], [-6.8, -0.97, 15.54], [-9.24, -5.36, 15.54], [-9.77, -5.44, 17.06], [-7.33, -1.04, 17.06], [-6.11, -6.49, 17.13], [-8.55, -2.1, 17.13], [-7.86, -8.39, 17.57], [-5.41, -4.0, 17.57], [-8.55, -5.9, 18.01], [-6.11, -1.51, 18.01], [-7.33, -6.95, 18.08], [-4.89, -2.56, 18.08], [-6.8, -7.03, 19.6], [-9.24, -2.64, 19.6], [-9.77, -2.72, 21.12], [-7.33, -7.11, 21.12], [-6.11, -3.77, 21.19], [-8.55, -8.16, 21.19], [-7.86, -5.67, 21.63], [-5.41, -1.28, 21.63], [-8.54, -3.17, 22.06], [-6.11, -7.57, 22.07], [-7.33, -4.23, 22.14], [-4.89, -8.62, 22.17], [-6.85, -4.31, 23.68], [-9.22, -8.76, 23.64], [-9.69, -8.71, 25.18], [-7.4, -4.35, 25.2], [-5.87, -1.13, 25.46], [-8.65, -5.33, 25.32], [-7.85, -2.85, 25.67], [-5.16, -7.17, 25.94], [-8.28, -0.28, 26.12], [-6.17, -4.77, 26.16], [-7.24, -1.48, 26.18], [-4.76, -5.59, 26.2], [-9.5, -6.17, 27.73], [-11.68, -6.27, 7.41], [-5.15, -2.19, 9.47], [-12.25, -6.56, 8.8], [-11.11, -3.24, 9.01], [-13.49, -7.64, 8.98], [-3.14, -5.21, 9.59], [-0.63, -0.69, 9.5], [-3.71, -2.63, 9.84], [-11.12, -7.03, 9.95], [-2.56, -3.81, 9.98], [-9.82, -7.94, 9.96], [-11.7, -3.65, 11.46], [-14.15, -8.12, 11.47], [-4.89, -8.15, 13.0], [-2.44, -3.76, 13.0], [-1.22, -0.42, 13.07], [-3.66, -4.81, 13.07], [-2.97, -2.32, 13.51], [-10.3, -6.72, 13.51], [-13.44, -8.62, 13.95], [-10.99, -4.23, 13.95], [-2.44, -0.89, 14.02], [-9.77, -5.28, 14.02], [-1.92, -0.97, 15.54], [-4.36, -5.36, 15.54], [-4.89, -5.44, 17.06], [-2.44, -1.04, 17.06], [-10.99, -6.49, 17.13], [-3.66, -2.1, 17.13], [-12.74, -8.39, 17.57], [-10.3, -4.0, 17.57], [-3.66, -5.9, 18.01], [-1.22, -1.51, 18.01], [-12.21, -6.95, 18.08], [-9.77, -2.56, 18.08], [-11.69, -7.03, 19.6], [-4.36, -2.64, 19.6], [-4.89, -2.72, 21.12], [-12.21, -7.11, 21.12], [-10.99, -3.77, 21.19], [-13.44, -8.16, 21.19], [-12.74, -5.67, 21.63], [-10.3, -1.28, 21.63], [-3.66, -3.19, 22.07], [-11.0, -7.58, 22.08], [-2.44, -4.24, 22.12], [-9.77, -8.63, 22.13], [-11.56, -4.32, 23.59], [-14.23, -8.65, 23.74], [-14.52, -8.6, 25.34], [-2.46, -4.33, 25.05], [-0.98, -0.92, 25.72], [-3.82, -5.19, 24.92], [-2.87, -2.78, 25.38], [-10.34, -7.3, 25.52], [-3.5, -0.29, 26.08], [-11.13, -4.85, 26.09], [-2.42, -1.47, 26.15], [-9.88, -5.89, 26.24], [-3.95, -5.18, 27.49], [-10.19, -6.76, 46.32], [-9.47, -4.65, 45.25], [-8.1, -6.34, 44.67], [-9.45, -4.64, 42.98], [-8.77, -2.56, 42.41], [-10.16, -6.74, 41.34], [-11.54, -5.05, 39.98], [-10.14, -6.73, 38.92], [-9.46, -4.65, 38.36], [-10.14, -6.72, 36.64], [-9.46, -4.64, 36.07], [-8.06, -6.32, 35.01], [-9.41, -4.63, 33.64], [-8.66, -2.53, 32.62], [-10.21, -6.74, 32.02], [-11.48, -4.91, 30.13], [-10.18, -6.81, 29.64], [-9.04, -3.7, 28.33], [-10.89, -3.0, 46.32], [-10.17, -0.89, 45.25], [-8.79, -2.58, 44.67], [-10.15, -0.88, 42.98], [-4.58, -7.58, 42.41], [-10.86, -2.97, 41.34], [-2.46, -1.29, 39.98], [-10.84, -2.96, 38.92], [-10.16, -0.88, 38.36], [-10.84, -2.96, 36.64], [-10.15, -0.88, 36.07], [-8.76, -2.55, 35.01], [-10.13, -0.86, 33.67], [-4.55, -7.5, 32.63], [-10.74, -2.96, 32.0], [-2.37, -1.37, 30.36], [-10.61, -2.88, 29.71], [-10.06, -0.76, 28.75], [-3.91, -5.51, 46.32], [-3.19, -3.4, 45.25], [-11.59, -5.08, 44.67], [-3.17, -3.39, 42.98], [-2.49, -1.31, 42.41], [-3.88, -5.48, 41.34], [-5.25, -3.8, 39.98], [-3.86, -5.47, 38.92], [-3.18, -3.39, 38.36], [-3.86, -5.47, 36.64], [-3.17, -3.39, 36.07], [-11.55, -5.06, 35.01], [-3.11, -3.37, 33.64], [-2.39, -1.31, 32.62], [-3.85, -5.42, 31.99], [-5.21, -3.69, 30.1], [-3.87, -5.55, 29.6], [-2.38, -1.97, 27.7], [-4.61, -1.74, 46.32], [-8.77, -8.42, 45.25], [-2.51, -1.32, 44.67], [-8.75, -8.41, 42.98], [-8.07, -6.33, 42.41], [-4.58, -1.72, 41.34], [-5.95, -0.04, 39.98], [-4.56, -1.71, 38.92], [-8.76, -8.41, 38.36], [-4.55, -1.71, 36.64], [-8.76, -8.41, 36.07], [-2.48, -1.3, 35.01], [-8.74, -8.39, 33.66], [-8.08, -6.3, 32.6], [-4.52, -1.71, 32.05], [-5.95, -0.14, 30.33], [-4.47, -1.63, 29.85], [-8.68, -8.52, 28.84], [-7.4, -4.25, 46.32], [-6.68, -2.14, 45.25], [-5.3, -3.83, 44.67], [-6.66, -2.13, 42.98], [-5.98, -0.05, 42.41], [-7.37, -4.23, 41.34], [-8.74, -2.54, 39.98], [-7.35, -4.22, 38.92], [-6.67, -2.14, 38.36], [-7.35, -4.22, 36.64], [-6.66, -2.13, 36.07], [-5.27, -3.81, 35.01], [-6.61, -2.12, 33.65], [-5.94, -0.01, 32.62], [-7.29, -4.25, 32.0], [-8.53, -2.46, 30.41], [-7.36, -4.32, 29.7], [-6.89, -1.61, 27.79], [-8.1, -0.49, 46.32], [-12.26, -7.16, 45.25], [-6.0, -0.07, 44.67], [-12.24, -7.15, 42.98], [-11.56, -5.07, 42.41], [-8.06, -0.46, 41.34], [-4.56, -7.56, 39.98], [-8.05, -0.45, 38.92], [-12.25, -7.16, 38.36], [-8.04, -0.45, 36.64], [-12.25, -7.15, 36.07], [-5.97, -0.04, 35.01], [-12.24, -7.1, 33.67], [-11.51, -5.01, 32.51], [-8.06, -0.39, 32.1], [-4.57, -7.52, 30.4], [-8.09, -0.36, 29.84], [-12.25, -7.27, 28.76], [-6.7, -8.02, 46.32], [-5.98, -5.91, 45.25], [-4.61, -7.59, 44.67], [-5.96, -5.9, 42.98], [-5.28, -3.82, 42.41], [-6.67, -7.99, 41.34], [-8.05, -6.31, 39.98], [-6.65, -7.98, 38.92], [-5.97, -5.9, 38.36], [-6.65, -7.98, 36.64], [-5.97, -5.9, 36.07], [-4.58, -7.57, 35.01], [-5.94, -5.87, 33.66], [-5.22, -3.79, 32.56], [-6.69, -7.99, 32.04], [-8.12, -6.27, 30.37], [-6.68, -7.97, 29.8], [-6.09, -6.02, 28.81]], "largest_force_eV_per_A": 0.013}, "notes_on_the_results": {"warnings": ["Alone, the slab of SiO₂ has states deep in its gap, as a face that isn't fully reconstructed does. Its bare levels, the dipole and the work may therefore be far from a real surface's, and so may the line-up where the crystals hardly bond.", "The joined cell has rearranged, moving an atom of F in YOF by 1.9 Å, and another search could end elsewhere.", "The crystals have begun to react or mix, and the values include that. These atoms have lost at least half of their shortest bonds to their own crystal, and are bonded to the other: 1 F of YOF (from Y to Si).", "Alone, the slab of SiO₂ has rearranged, moving an atom of Si by 2.1 Å. Its bare levels are that slab's, and the work is measured against it.", "The comparison with measurements had each search's own bare slabs and joined cell, so it doesn't test a work that is found this way."]}, "run_times": ["structure search with the learned potential PET-MAD and D3 (246 atoms): 1,197 s on 16 vCPUs (Intel Xeon).", "r²SCAN+rVV10 potentials and edges of a bulk crystal in our DFT code, 2 runs (6 atoms): 6 to 11 s each on 16 vCPUs (AMD EPYC).", "HSE06 band edges of a bulk crystal in our DFT code, 2 runs (6 atoms): 8 to 9 s each on 16 vCPUs (AMD EPYC).", "r²SCAN+rVV10 relaxation of a slab in our DFT code, 5 runs (120 to 246 atoms): 57 to 2,904 s each on 16 vCPUs (Intel Xeon).", "r²SCAN+rVV10 single point of a slab in our DFT code, 2 runs (246 atoms): 254 to 345 s each on 60 vCPUs (AMD EPYC, Intel Xeon).", "r²SCAN+rVV10 single point of a slab in our DFT code, 3 runs (120 to 126 atoms): 83 to 158 s each on 16 vCPUs (Intel Xeon).", "r²SCAN+rVV10 single point of the table's slab in our DFT code (120 atoms): 138 s on 16 vCPUs (AMD EPYC).", "r²SCAN+rVV10 single point of a slab in our DFT code, 2 runs (246 atoms): 200 to 432 s each on 32 vCPUs (AMD EPYC, Intel Xeon).", "r²SCAN+rVV10 single point of a slab in our DFT code, 2 runs (120 to 126 atoms): 120 to 207 s each on 16 vCPUs (Intel Xeon).", "potentials and band edges of a bulk crystal in our DFT code, in r²SCAN+rVV10, 2 runs (6 atoms): 5 to 8 s each on 16 vCPUs (AMD EPYC, Intel Xeon).", "search of a film's placings with the learned potential PET-MAD and D3 (246 atoms): 141 s on 16 vCPUs (AMD EPYC).", "r²SCAN+rVV10 relaxation of a slab in our DFT code (246 atoms): 189 s on 32 vCPUs (Intel Xeon).", "HSE06 band edges of SiO₂, at listed points and over the zone, in our DFT code (6 atoms): 9 s on 16 vCPUs (AMD EPYC).", "HSE06 band edges of YOF, at listed points and over the zone, in our DFT code (6 atoms): 13 s on 16 vCPUs (AMD EPYC)."]}